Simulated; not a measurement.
{"title": "Diffusion of Rh through HfB₂, as an interstitial", "series": ["Guests in HfB₂, between the sites", "Rh in conducting borides, oxides and phosphides, between the sites"], "method": "Plane-wave PAW DFT in our DFT code, in a neutral periodic cell of the ideal crystal, of fixed size, at 0 K, with no zero-point energy or spin–orbit coupling. The learned potential PET-OMat-S 1.0 proposed starting structures, and gives none of the values. r²SCAN relaxed them with quicker settings: a 2×2×2 k-mesh, a smearing of 0.2 eV, coarser grids, larger cores for a host's late metals, and plane waves that fade out around 390 eV. r²SCAN's energies are single points at those structures, on a 5×5×5 mesh (interpolated from a coarser one) with that cutoff at 450 eV and a search for lower electronic and magnetic states, and are extrapolated from a smearing of 0.1 eV to none. PBEsol, RPBE and optB86b-vdW gave single points on the coarse mesh, with spin only where r²SCAN has moments and with those structures stretched to each one's own lattice, and take r²SCAN's correction for the mesh.", "search": "The potential found 14 forms and tried 67 paths between them. r²SCAN then made 22 relaxations, screened the saddles that could matter by single points, and made 11 climbing-image elastic bands, from bent starts. No saddle's vibrations were calculated. The search lets the guest push out a host atom that stays near, but adds no other defect to the ideal crystal. This is diffusion through the perfect lattice, while in a real film grain boundaries are often much faster.", "definitions": "The migration barrier is the highest saddle of the lowest path found on which the guest can travel without end, over the defect's lowest form. The highest saddle over the guest's own element is the solution energy plus the barrier. The guest comes from face-centred cubic Rh. A relaxation volume is by how much the defect would swell the crystal at a fixed shape (which the bulk modulus also assumes), and directions are on the conventional cell's three axes.", "known_errors": "Interstitials' barriers in compounds haven't been checked against measurements. In tests, a final mesh 1.6 times as dense moved 9 barriers by 0.01 eV on average (0.4% of their size, and 0.03 eV at most), and 21 vacancies' formation energies by 0.03 eV on average (1.4% of their size, and 0.13 eV at most). Cells of twice the size moved 14 barriers by 0.09 eV on average (3.0% of their size, and 0.39 eV at most), and 12 vacancies' formation energies by 0.07 eV on average (2.3% of their size, and 0.29 eV at most). VASP in our DFT code's place moved 7 barriers by 0.01 eV on average (0.3% of their size, and 0.02 eV at most), and 4 vacancies' formation energies by 0.01 eV on average (0.3% of their size, and 0.02 eV at most). The search can miss a lower path or form. Of 53 routes that a test searched again, twice as hard and with other potentials, 4 ended with a saddle or a resting form over 0.1 eV lower, and 2 with one that much higher, by up to 23% of the barrier. ", "host": {"name": "HfB₂", "structure": "AlB₂ type", "space_group": "P6/mmm (191)", "r²SCAN lattice constants, Å": [3.137, 3.137, 3.479], "r²SCAN bulk modulus, GPa": 258, "supercell": "192 sites, at least 12.55 Å from their images", "formation energy, eV per atom": {"r²SCAN": -1.07, "PBEsol": -1.08, "RPBE": -0.98, "optB86b-vdW": -1.04}, "r²SCAN mean Bader charges, e": {"Hf": 1.69, "B": -0.85}, "r²SCAN chemical potentials, in eV from the pure elements'": {"Hf-rich": {"Hf": 0.0, "B": -1.6}, "B-rich": {"Hf": -3.21, "B": 0.0}}}, "values": {"migration barrier, eV": {"r²SCAN": 3.02, "PBEsol": 2.82, "RPBE": 3.08, "optB86b-vdW": 2.93}, "solution energy, eV": {"r²SCAN": 8.17, "PBEsol": 8.38, "RPBE": 7.78, "optB86b-vdW": 8.12}, "highest saddle over the guest's own element, eV": {"r²SCAN": 11.19, "PBEsol": 11.21, "RPBE": 10.86, "optB86b-vdW": 11.04}, "directions": "That barrier is for travel within the (0 0 1) plane or any equivalent.", "migration barrier in all three dimensions (an upper bound), eV": {"r²SCAN": 3.64, "PBEsol": 3.53, "RPBE": 3.52, "optB86b-vdW": 3.55}, "with the guest never resting on a host atom's site": {"lowest such form over the lowest of all, eV": {"r²SCAN": 2.68, "PBEsol": 2.53, "RPBE": 2.73, "optB86b-vdW": 2.61}, "migration barrier from that form, eV": {"r²SCAN": 0.33, "PBEsol": 0.3, "RPBE": 0.35, "optB86b-vdW": 0.32}}, "agreement": "r²SCAN, PBEsol, RPBE and optB86b-vdW put the migration barrier from 2.82 to 3.08 eV, a spread of 9% of r²SCAN's value."}, "rates": {"about": "Each is log₁₀ of a rate in s⁻¹, as ν exp(−E/kT) with that functional's energy. ν is 2.5 THz, the frequency in a sine-shaped well of the limiting hop's r²SCAN height, length and mass. That leaves out the entropy and the number of equivalent hops, which can add two or more decades, and an error of 0.1 eV is 0.75 decades at 400 °C.", "one interstitial's passages over the highest saddle": {"100 °C": {"r²SCAN": -28.4, "PBEsol": -25.7, "RPBE": -29.2, "optB86b-vdW": -27.1}, "400 °C": {"r²SCAN": -10.2, "PBEsol": -8.7, "RPBE": -10.7, "optB86b-vdW": -9.5}, "800 °C": {"r²SCAN": -1.8, "PBEsol": -0.9, "RPBE": -2.1, "optB86b-vdW": -1.3}}}, "the lowest form, in r²SCAN": {"form": "The guest is on a site of B, 0.08 Å from its centre. Empty or shared site: B (1.7 Å from the guest). An atom of B (2.0 Å from the guest) lies off the sites, 1.45 Å from an atom of B. An atom of B (2.0 Å from the guest) lies off the sites, 1.45 Å from an atom of B.", "guest's nearest atoms' distances, Å": {"B": [2.02, 2.02, 2.04, 2.04], "Hf": [2.62, 2.62]}, "guest's moment, μB": 0.0, "relaxation volume, Å³": 28.5, "atoms around the guest (x y z from it, Å)": "B 0.72 -1.89 0.00; B -0.73 -1.89 0.00; B 1.75 1.06 0.00; B -1.75 1.06 0.00; Hf 0.00 1.91 -1.78; Hf 0.00 1.91 1.78; Hf -1.69 -0.83 -1.84; Hf -1.69 -0.83 1.84; Hf 1.69 -0.83 1.84; Hf 1.69 -0.83 -1.84; B -3.22 0.09 0.00; B 3.22 0.09 0.00; B 1.61 2.81 0.00; B -1.61 2.81 0.00; B 1.94 -2.78 0.00; B -1.94 -2.78 0.00; B 0.00 0.07 -3.47; B 0.00 0.07 3.47"}, "the highest saddle, in r²SCAN": {"on a hop in which": "the guest moves 1.57 Å", "guest's nearest atoms' distances, Å": {"B": [2.05, 2.05, 2.4, 2.4, 2.4, 2.4], "Hf": [2.12, 2.34, 2.34]}, "guest's Bader charge, e": -0.77, "guest's Bader volume, Å³": 13.3, "guest's moment, μB": 0.0, "relaxation volume, Å³": 25.9, "atoms around the guest (x y z from it, Å)": "B -0.38 -0.22 -2.00; B -0.38 -0.22 2.00; Hf 1.84 1.06 0.00; Hf -2.19 0.82 0.00; Hf -0.39 -2.30 0.00; B 1.24 -1.07 1.76; B -0.31 1.60 1.76; B -0.31 1.60 -1.76; B 1.24 -1.07 -1.76; B -1.91 -1.10 1.81; B -1.91 -1.10 -1.81; B 1.30 2.57 1.78; B 2.87 -0.16 1.78; B 1.30 2.57 -1.78; B 2.87 -0.16 -1.78; Hf -0.28 3.43 0.00; Hf 2.83 -1.96 0.00"}, "path": {"about": "Energies here are r²SCAN's with the quicker settings, over form A, which is the lowest with the final ones. These hops can be repeated without end, and each round advances the guest by 1.57 Å along [1 0 0] on average.", "forms": {"A": {"energy, eV": 0.0, "form": "The guest is on a site of B, 0.08 Å from its centre. Empty or shared site: B (1.7 Å from the guest). An atom of B (2.0 Å from the guest) lies off the sites, 1.45 Å from an atom of B. An atom of B (2.0 Å from the guest) lies off the sites, 1.45 Å from an atom of B."}, "B": {"energy, eV": 2.82, "form": "The guest lies off the sites, 1.47 Å from the nearest."}}, "hops": [{"from": "B", "to": "B", "in which": "the guest moves 1.57 Å", "top, eV": 3.15}]}, "run_times": ["r²SCAN relaxation of the perfect supercell, in our DFT code (192 atoms): 156 s on 16 vCPUs (AMD EPYC).", "r²SCAN single points at the full cutoff, on the fine mesh with a search for lower electronic states, and on the coarse mesh, in our DFT code (192 atoms): 1,682 s on 32 vCPUs (Intel Xeon).", "single points in PBEsol, RPBE, optB86b-vdW, in our DFT code (192 atoms): 279 s on 8 vCPUs (AMD EPYC).", "relaxations of a reference crystal or molecule in each functional, in our DFT code, 8 runs (1 to 36 atoms): 6 to 37 s each on 8 vCPUs (AMD EPYC).", "a search for forms and paths with the learned potential PET-OMat-S 1.0, which only proposes structures (193 atoms): 1,718 s on 8 vCPUs (Intel Xeon).", "a stretch of the search for the lowest path, which is many r²SCAN relaxations and elastic bands, in our DFT code (193 atoms): 563 s on one H100.", "r²SCAN single points at the full cutoff, on the fine mesh with a search for lower electronic states, and on the coarse mesh, in our DFT code, 4 runs (193 atoms): 47 to 49 s each on one H100.", "single points in PBEsol, RPBE, optB86b-vdW, in our DFT code (193 atoms): 32 s on one H100."]}